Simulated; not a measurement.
{"property": "how strain changes a point defect's energies", "host": "zinc-blende GaAs", "formula": "GaAs", "defect": "an interstitial Pt", "symbol": "Pt_i", "method": "Plane-wave PAW DFT, in a supercell of 256 sites with one k-point away from Γ, Gaussian smearing of 0.01 eV and no symmetry, at 0 K and without vibrations, dispersion or spin–orbit coupling. Each charge starts from its own lowest site, structure and spin, which a search of many sites, rebonded shapes and random moves had found in r²SCAN and HSE06, without strain. HSE06 relaxed the atoms to 0.005 eV/Å without strain, and to 0.01 at each strain of the series. DD-r²SCAN and r²SCAN each moved the atoms again, without strain. Each method has its own lattice and elastic constants, and its cutoff's middle is 390 eV in HSE06, 570 eV in DD-r²SCAN and 570 eV in r²SCAN. DD-r²SCAN is a dielectric-dependent global hybrid on r²SCAN, whose 8.6% of exact exchange is the inverse of r²SCAN's optical permittivity. G₀W₀ gives only the slope of the host's gap, on r²SCAN's orbitals and lattice and among 6×6×6 k-points, and warned that its gap or screening isn't converged. Each relaxed cell was searched for lower electronic states, with an open shell's net spin held. A strained one starts from the unstrained structure and magnetic order, so another form may come lower under strain. Dipoles come from the stress less the perfect supercell's, averaged over the defect's own symmetry. Charged formation energies have Kumagai and Oba's correction, with r²SCAN's static permittivity and its slope in the strain. Their dipoles take the band edge's own slope, in place of the program's estimated offset.", "known_error": "Against measurements, and as a share of their mean size, HSE06 missed the volumes of 12 dopants in Si, Ge, GaAs and diamond by 20% on average, the pressure shifts of 16 levels in Si, Ge, GaAs and InP by 19%, and the traceless dipoles of 6 defects in Si and diamond by 26%, with every clear sign right. Most of those levels' shifts are largely the band's own. No other host was checked, and so no oxide or nitride.", "definitions": "Strain and stress are positive in tension. The conventional cell's a lies along x and its b in the plane of x and y, and tensors are listed as xx, yy, zz, yz, xz and xy. The elastic dipole is minus the formation energy's slope in the strain, with the atoms' chemical potentials fixed. The relaxation volume is that energy's slope in the pressure, where 1 Å³ is 6.24 meV/GPa. It's the crystal's change of volume at a fixed number of sites. An atom's listed neighbours are only its nearest, and may leave out bonds that are over about a tenth longer. A charged defect's values depend on where its electrons go, and have the Fermi level tied to the valence band's top unless they name the conduction band. Where a strain splits either edge, dipoles and slopes take its mean, while the series takes the highest valence state and the lowest conduction one. Under biaxial strain the crystal is a film on the named plane with a free face, and under uniaxial stress a bar along the named direction with free sides, both by linear elasticity. Slopes are for the printed orientation under each equivalent plane or direction. The series takes at each sign the one that lowers the energy most, as if the defect could turn. Each charge is oriented and turned by itself, so the difference of two charges' printed slopes needn't be a level's.", "notes": [], "host_crystal": {"space_group": "F-43m", "a_b_c_Å": {"HSE06": [5.684, 5.684, 5.684], "DD-r²SCAN": [5.658, 5.658, 5.658], "r²SCAN": [5.668, 5.668, 5.668]}, "volume_per_atom_Å3": {"HSE06": 22.95, "DD-r²SCAN": 22.64, "r²SCAN": 22.76}, "bulk_modulus_GPa": {"HSE06": 72, "DD-r²SCAN": 75, "r²SCAN": 72}, "elastic_constants_in_HSE06_GPa": {"C11": 117, "C12": 50, "C44": 60}, "band_gap_eV": {"HSE06": 1.28, "DD-r²SCAN": 1.4, "r²SCAN": 0.96}, "gap_under_pressure_meV_per_GPa": {"HSE06": 117.0, "DD-r²SCAN": 113.3, "r²SCAN": 110.7, "G₀W₀": 123.9}, "dipole_to_add_per_unit_charge_for_the_conduction_band_in_HSE06_eV": [8.4, 8.4, 8.4, 0.0, 0.0, 0.0]}, "states": [{"charge": 1, "net_spin_μB": 1, "structure_in_HSE06": {"point_group_within_0.04_Å": "1", "in_words": "One Pt lies between the sites, with 1 As at 2.36 Å, 2 Ga at 2.41 to 2.52 Å, 2 As at 2.54 to 2.66 Å and 1 Ga at 2.76 Å. The host's other largest moves are As by 0.35 Å. The largest moments, in μB, are 0.36 on As and 0.18 on Pt.", "nearest_atoms_Å": ["Pt 0.00 0.00 0.00", "As 2.13 0.49 0.88", "Ga 0.27 2.26 -0.81", "Ga 0.32 -0.92 2.32", "As -1.10 0.55 -2.22", "As -1.05 -2.33 0.74", "Ga -2.54 -0.83 -0.69"]}, "Bader_charges_and_volumes_in_HSE06": "Pt -0.63 e and 23.2 Å³; the perfect host's As -0.82 e and 29.4 Å³; the perfect host's Ga +0.82 e and 16.5 Å³", "elastic_dipole_eV": {"HSE06": [10.0, 9.8, 8.0, 1.4, -0.7, -1.2], "DD-r²SCAN": [10.3, 10.5, 8.4, 1.4, -0.7, -1.4], "r²SCAN": [9.4, 11.0, 8.0, 1.1, -1.0, -1.3]}, "relaxation_volume_Å3": {"HSE06": 20.5, "DD-r²SCAN": 20.8, "r²SCAN": 21.0}, "relaxation_volume_with_the_Fermi_level_at_the_conduction_band_Å3": {"HSE06": 39.3, "DD-r²SCAN": 38.9, "r²SCAN": 38.7}, "slopes_of_the_formation_energy": {"meV_per_%_of_biaxial_strain": {"(0 0 1)": {"HSE06": -130, "DD-r²SCAN": -137, "r²SCAN": -136}, "(0 1 0)": {"HSE06": -96, "DD-r²SCAN": -97, "r²SCAN": -80}, "(1 0 0)": {"HSE06": -93, "DD-r²SCAN": -100, "r²SCAN": -110}}, "meV_per_%_of_strain_under_uniaxial_stress": {"[1 1 0]": {"HSE06": -51, "DD-r²SCAN": -53, "r²SCAN": -53}, "[1 -1 0]": {"HSE06": -76, "DD-r²SCAN": -81, "r²SCAN": -80}, "[1 0 -1]": {"HSE06": -54, "DD-r²SCAN": -55, "r²SCAN": -49}, "[0 1 1]": {"HSE06": -60, "DD-r²SCAN": -63, "r²SCAN": -65}, "[0 1 -1]": {"HSE06": -31, "DD-r²SCAN": -35, "r²SCAN": -43}, "[1 0 1]": {"HSE06": -40, "DD-r²SCAN": -41, "r²SCAN": -30}}}}, {"charge": 0, "net_spin_μB": 0, "structure_in_HSE06": {"point_group_within_0.04_Å": "3m", "in_words": "One Pt lies between the sites, with 3 Ga at 2.48 to 2.49 Å and 3 As at 2.52 Å.", "nearest_atoms_Å": ["Pt 0.00 0.00 0.00", "Ga 2.26 -0.74 0.73", "Ga -0.73 2.26 0.73", "Ga -0.73 -0.74 -2.26", "As 0.76 -2.28 -0.76", "As -2.28 0.76 -0.76", "As 0.76 0.76 2.28"]}, "Bader_charges_and_volumes_in_HSE06": "Pt -0.67 e and 22.5 Å³", "elastic_dipole_eV": {"HSE06": [7.5, 7.5, 7.5, -0.1, -0.1, 0.1], "DD-r²SCAN": [8.0, 8.0, 8.0, -0.1, -0.1, 0.1], "r²SCAN": [7.9, 7.9, 7.9, -0.1, -0.1, 0.1]}, "relaxation_volume_Å3": {"HSE06": 16.7, "DD-r²SCAN": 17.1, "r²SCAN": 17.5}, "slopes_of_the_formation_energy": {"meV_per_%_of_biaxial_strain": {"(0 0 1), (0 1 0), (1 0 0)": {"HSE06": -87, "DD-r²SCAN": -91, "r²SCAN": -91}}, "meV_per_%_of_strain_under_uniaxial_stress": {"[1 1 0], [1 0 -1], [0 1 -1]": {"HSE06": -43, "DD-r²SCAN": -46, "r²SCAN": -46}, "[1 -1 0], [0 1 1], [1 0 1]": {"HSE06": -42, "DD-r²SCAN": -44, "r²SCAN": -43}}}}], "levels": [{"transition": "(+1/0)", "above_the_valence_band_eV": {"HSE06": 0.23, "DD-r²SCAN": 0.24, "r²SCAN": 0.1}, "growth_of_its_distance_from_the_valence_band_meV_per_GPa": {"HSE06": -24, "DD-r²SCAN": -23, "r²SCAN": -22}, "growth_of_its_distance_from_the_conduction_band_meV_per_GPa": {"HSE06": 141, "DD-r²SCAN": 136, "r²SCAN": 132}}], "agreement_of_the_methods": "Each of the defect's volumes and slopes has 3 methods. Of the 17 that aren't close to zero, they agree on every sign, and their range is a median 6% of the largest size. They agree on the order of the charges' volumes.", "series_in_HSE06": {"hydrostatic_pressure": {"volume_change_%": [-1.5, 0.0, 1.5], "pressure_GPa": [1.12, 0.0, -1.04], "band_gap_eV": [1.413, 1.285, 1.158], "charge_+1": {"change_in_formation_energy_meV": [140, 0, -134], "the_same_at_the_conduction_band_meV": [269, 0, -261], "mean_distance_from_Pt_to_its_2_nearest_As_Å": [2.445, 2.449, 2.453]}, "charge_0": {"change_in_formation_energy_meV": [116, 0, -110], "mean_distance_from_Pt_to_its_3_nearest_Ga_Å": [2.48, 2.487, 2.494]}, "(+1/0)_above_the_valence_band_eV": [0.202, 0.226, 0.251]}, "biaxial_strain_on_(0 0 1)_unless_another_is_named": {"strain_%": [-2.0, -1.0, 0.0, 1.0, 2.0], "stress_GPa": [-2.67, -1.29, 0.0, 1.2, 2.32], "volume_change_per_unit_strain": 1.15, "band_gap_eV": [1.392, 1.342, 1.285, 1.114, 0.947], "rise_of_the_valence_top_beyond_its_mean_slope_meV": [82, 39, 0, 72, 141], "what_spin–orbit_coupling_would_add_to_that_rise_meV": [1, 1, 0, -29, -48], "charge_+1": {"plane": ["(1 0 0)", "(1 0 0)", null, "(0 0 1)", "(0 0 1)"], "change_in_formation_energy_meV": [252, 126, 0, -60, -129], "the_same_at_the_conduction_band_meV": [360, 183, 0, -231, -466], "mean_distance_from_Pt_to_its_2_nearest_As_Å": [2.465, 2.469, 2.449, 2.438, 2.431]}, "charge_0": {"change_in_formation_energy_meV": [173, 87, 0, -86, -168], "mean_distance_from_Pt_to_its_3_nearest_Ga_Å": [2.487, 2.483, 2.487, 2.492, 2.499]}, "(+1/0)_above_the_valence_band_eV": [0.147, 0.187, 0.226, 0.201, 0.186]}, "uniaxial_stress_along_[1 1 0]_unless_another_is_named": {"strain_%": [-1.0, 0.0, 1.0], "stress_GPa": [-1.25, 0.0, 1.19], "volume_change_per_unit_strain": 0.56, "band_gap_eV": [1.27, 1.285, 1.2], "rise_of_the_valence_top_beyond_its_mean_slope_meV": [59, 0, 34], "what_spin–orbit_coupling_would_add_to_that_rise_meV": [-24, 0, -7], "charge_+1": {"direction": ["[0 1 -1]", null, "[1 -1 0]"], "change_in_formation_energy_meV": [85, 0, -45], "the_same_at_the_conduction_band_meV": [70, 0, -130], "mean_distance_from_Pt_to_its_2_nearest_As_Å": [2.465, 2.449, 2.443]}, "charge_0": {"direction": ["[1 -1 0]", null, "[1 1 0]"], "change_in_formation_energy_meV": [42, 0, -47], "mean_distance_from_Pt_to_its_3_nearest_Ga_Å": [2.483, 2.487, 2.49]}, "(+1/0)_above_the_valence_band_eV": [0.183, 0.226, 0.224]}}, "run_times": ["HSE06 relaxation and search for lower states of the perfect supercell, in the DFT code (256 atoms): 90 s on one H200.", "HSE06 relaxation and search for lower states, in the DFT code, 2 runs (257 atoms): 113 to 149 s each on one H100.", "HSE06 relaxations and searches for lower states under strain of the perfect supercell, in the DFT code, 6 runs (256 atoms): 166 to 311 s each on one H200.", "HSE06 relaxations and searches for lower states under strain, in the DFT code, 2 runs (257 atoms): 843 to 879 s each on one H100.", "DD-r²SCAN relaxation and search for lower states of the perfect supercell, in the DFT code (256 atoms): 180 s on one H100.", "DD-r²SCAN relaxation and search for lower states, in the DFT code, 2 runs (257 atoms): 182 to 230 s each on one H100.", "r²SCAN relaxation and search for lower states of the perfect supercell, in the DFT code (256 atoms): 332 s on 32 vCPUs (AMD EPYC).", "r²SCAN relaxation and search for lower states, in the DFT code, 2 runs (257 atoms): 1,147 to 2,219 s each on 32 vCPUs (AMD EPYC 9755)."]}